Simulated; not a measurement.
{"material": "P4/ncc Sr₃SiO₅(101) on P2₁/c ZrO₂(11-1)", "family": "junctions of semiconductors and insulators", "design": {"substrate": "ZrO2", "film": "Sr3SiO5", "fit": 1}, "method": "One abrupt interface between two stoichiometric slabs in vacuum, at 0 K, with the film strained to the substrate. Indices are on the axes of each space group's standard setting. Each crystal was relaxed beforehand in r²SCAN+rVV10 in VASP. The learned potential PET-MAD ranked its faces and endings, and with D3 chose the arrangement, and but for magnetic metals and some other magnets set the film's thinning and inner displacements and each slab's far face, which DFT holds as they are. r²SCAN+rVV10 in our DFT code (PAW, 480 eV, dipole correction) relaxed up to 6 Å on each side of the interface, and the same atoms of each slab alone, for up to three pairs of endings. The values are those of the pair with the highest work of separation less the cost of its two cuts, which is the potential's less what the bare slabs gain in DFT. Band edges are those of the unstrained bulk crystals in HSE06, plus any spin–orbit shift from r²SCAN in VASP, lined up by the atoms' potentials in each slab's middle, and followed to the interface along any field there.", "check_against_measurements": {"summary": "The valence offsets were compared with published measurements on 103 pairs, whatever face was measured, and the conduction offsets on 40, many of them derived from measured gaps. They were 0.91 and 0.93 eV off (root mean square). Half of the valence offsets were within 0.38 eV, but 19 missed by over 1 eV, and the worst by 3.9 eV. Sorted afterwards, those with a face that is said to be made neutral by a partly filled plane, or with a warning of a field, did no better than predicting no change, and those with a gap of over 6 eV were about 1.2 eV off. The work and the dipole are unchecked. About a fifth of the library was added after this comparison: most of its magnets, ordered alloys and semimetals, every crystal of over 24 atoms, and those with Pr, Nd or a noble gas.", "properties": {"valence offset": {"bar": "missed, with a mean error in a change of 0.92 eV, against a bar of 0.35 and 1.76 for predicting no change", "least_change_taken_as_resolved": "0.95 eV"}, "conduction offset": {"bar": "missed, with a mean error in a change of 0.70 eV, against a bar of 0.35 and 1.42 for predicting no change", "least_change_taken_as_resolved": "0.95 eV"}}}, "warnings": ["Only those faces of Sr₃SiO₅ that have small cells were tried, so it may have one of lower energy.", "Nothing tests how far the two crystals would react in time, or whether this interface could be grown. Other faces, endings or oxygen contents can give very different values."], "caution": "Some of these results are doubtful; see the notes after them.", "substrate": {"formula": "ZrO2", "space_group": "P2_1/c", "lattice_lengths_A": [5.141, 5.22, 5.318], "face": "(11-1)", "cells_in_the_ending": 1, "outer_planes_before_relaxing": "O, O₂ at 0.5 Å, Zr₂O at 1.0 Å, Zr₂O at 1.4 Å", "on_the_relaxed_bare_face": "each element's outermost atom lies at a depth of 0.0 Å for O and 0.9 Å for Zr", "hse06_gap_eV": 5.2, "r2scan_rvv10_gap_without_spin_orbit_coupling_eV": 4.13, "spin_orbit_coupling_included": true, "bare_ionisation_energy_eV": 7.84, "bare_electron_affinity_eV": 2.64}, "film": {"formula": "Sr3SiO5", "space_group": "P4/ncc", "lattice_lengths_A": [6.902, 6.902, 10.787], "face": "(101)", "cells_in_the_ending": 1, "outer_planes_before_relaxing": "O₃, Sr₂O at 1.1 Å, Sr₂Si₂O₂ at 1.4 Å, Sr₂O at 1.8 Å (the cut goes through a plane of O₄, and leaves it partly filled, with O₃)", "on_the_relaxed_bare_face": "each element's outermost atom lies at a depth of 0.0 Å for O, 0.5 Å for Sr and 1.0 Å for Si", "note": "The lattice lengths are the unstrained crystal's, and the bare levels the strained film's.", "hse06_gap_eV": 5.61, "r2scan_rvv10_gap_without_spin_orbit_coupling_eV": 4.64, "spin_orbit_coupling_included": true, "bare_ionisation_energy_eV": 5.83, "bare_electron_affinity_eV": 0.22}, "fit": "1 cell of Sr₃SiO₅(101) on 2 of ZrO₂(11-1), with [010] along [101], in 89.0 Å² and 270 atoms; the film is strained by +2.8% and −2.1% in the plane and +0.1% along its normal", "values": {"valence_offset_eV": 0.27, "conduction_offset_eV": 0.68, "work_of_separation_J_per_m2": 2.03, "shortest_distance_across_A": 1.99, "interface_dipole_eV": -1.74, "alignment": "staggered (type II), with the lower conduction edge in ZrO₂ and the higher valence edge in Sr₃SiO₅"}, "standard_errors": {}, "definitions": {"valence_offset_eV": "The film's valence edge less the substrate's.", "conduction_offset_eV": "The film's conduction edge less the substrate's.", "work_of_separation_J_per_m2": "The energy to part the interface into two relaxed slabs, with the film still strained.", "shortest_distance_across_A": "The shortest distance between an atom of the substrate and one of the film.", "interface_dipole_eV": "How far joining raises the film's levels against the substrate's, from where a common vacuum level puts them."}, "search": ["the learned potential PET-MAD, with D3's dispersion, relaxed 32 placings of 2 pairs of endings, and has a work of separation of 2.08 J/m² for this one", "ZrO₂ ends, before relaxing and in one cell of its face, in O, O₂ at 0.5 Å, Zr₂O at 1.0 Å, Zr₂O at 1.4 Å", "Sr₃SiO₅ ends, before relaxing and in one cell of its face, in O₃, Sr₂O at 1.1 Å, Sr₂Si₂O₂ at 1.4 Å, Sr₂O at 1.8 Å (the cut goes through a plane of O₄, and leaves it partly filled, with O₃)"], "other_endings": ["in the same DFT with Sr₃SiO₅ ending in O₂, O at 0.5 Å, Sr₂O at 1.2 Å, Sr₂Si₂O₂ at 1.6 Å (the cut goes through a plane of O₄, and leaves it partly filled, with O₂), which ranks 0.09 J/m² behind: valence offset +0.31 eV, conduction offset +0.72 eV, dipole −1.67 eV and work of separation 2.01 J/m², with a bare ionisation energy of 5.86 eV for Sr₃SiO₅ and O–Zr nearest across (its joined cell's furthest atom, of O, moved 0.90 Å; less sure, for a rearranged bare slab)"], "bonding": "shortest distance across 1.99 Å (O–Zr, the film's atom first); contacts within 1.17 times their covalent radii and 0.7 Å of both atoms' shortest: O–Zr 5.6 per nm² at 1.99–2.35 Å, Sr–O 9.0 per nm² at 2.46–2.66 Å", "structure": {"cell_A": [[6.774, 0.0, 0.0], [-0.273, 13.133, 0.0], [0.0, 0.0, 51.84]], "symbols": "O O O Zr O Zr Zr O Zr O O O O O O Zr O Zr Zr O Zr O O O O O O Zr O Zr Zr O Zr O O O O O O Zr O Zr Zr O Zr O O O O O O Zr O Zr Zr O Zr O O O O O O Zr O Zr Zr O Zr O O O O O O Zr O Zr Zr O Zr O O O O O O Zr O Zr Zr O Zr O O O O O O Zr O Zr Zr O Zr O O O O O O Zr O Zr Zr O Zr O O O O O O Zr O Zr Zr O Zr O O O O O O Zr O Zr Zr O Zr O O O O O O Sr Sr O O Sr Si Si Sr O O Sr Sr O O O O O O Sr Sr O O Sr Si Si Sr O O Sr Sr O O O O O O Sr Sr O O Sr Si Si Sr O O Sr Sr O O O O O O Sr Sr O O Sr Si Si Sr O O Sr Sr O O O O O O Sr Sr O O Sr Si Si Sr O O Sr Sr O O O O O O Sr Sr O O Sr Si Si Sr O O Sr Sr O O O O O O Sr Sr O O Sr Si Si Sr O O Sr Sr O O O", "substrate_atoms": 144, "positions_from_the_learned_potential_A": [[4.4, 2.14, 6.64], [1.41, 1.27, 7.08], [6.15, 4.51, 7.17], [6.16, 2.23, 7.53], [6.01, 0.11, 7.56], [4.51, 5.89, 7.8], [1.16, 5.18, 8.08], [3.12, 4.3, 7.78], [3.01, 2.24, 8.07], [3.23, 0.07, 8.6], [1.01, 3.2, 8.78], [4.98, 2.36, 9.13], [4.26, 6.18, 9.77], [1.47, 5.46, 10.16], [2.77, 2.03, 10.36], [6.24, 6.39, 10.7], [6.05, 4.34, 10.85], [1.25, 3.4, 10.94], [4.73, 2.78, 11.12], [6.7, 1.85, 11.25], [2.96, 6.4, 11.4], [3.22, 4.19, 11.72], [4.5, 0.75, 11.9], [4.93, 6.53, 12.28], [1.03, 3.82, 12.96], [4.98, 3.03, 13.34], [2.74, 6.17, 13.53], [2.99, 3.96, 13.86], [2.79, 1.92, 14.02], [4.75, 1.02, 14.13], [1.48, 0.35, 14.28], [-0.09, 6.01, 14.39], [6.49, 3.98, 14.55], [-0.03, 1.76, 14.88], [4.5, 4.9, 15.07], [1.68, 4.11, 15.45], [4.55, 1.4, 16.13], [1.73, 0.62, 16.51], [6.26, 3.75, 16.7], [6.51, 1.54, 17.03], [2.79, 6.07, 17.18], [4.75, 5.17, 17.29], [1.48, 4.5, 17.45], [3.44, 3.6, 17.56], [3.24, 1.56, 17.71], [-0.03, 5.91, 18.04], [1.25, 2.48, 18.23], [5.2, 1.7, 18.61], [4.55, 5.55, 19.3], [1.72, 4.78, 19.66], [3.0, 1.34, 19.86], [6.53, 5.69, 20.15], [6.32, 3.66, 20.3], [1.49, 2.75, 20.48], [4.98, 2.11, 20.61], [0.19, 1.21, 20.79], [3.2, 5.7, 20.84], [3.45, 3.5, 21.21], [4.79, 0.12, 21.41], [5.2, 5.78, 21.74], [1.25, 3.3, 22.51], [5.24, 2.47, 22.83], [2.98, 5.51, 22.98], [3.23, 3.31, 23.42], [3.03, 1.27, 23.38], [5.05, 0.43, 23.54], [4.98, 6.23, 23.63], [0.21, 5.43, 24.16], [-0.01, 3.23, 24.1], [0.23, 1.17, 24.25], [4.75, 4.36, 24.59], [2.03, 3.5, 25.06], [0.88, 8.71, 6.64], [4.66, 7.84, 7.08], [2.62, 11.07, 7.17], [2.64, 8.8, 7.53], [2.48, 6.68, 7.56], [0.99, 12.46, 7.8], [4.41, 11.75, 8.08], [6.37, 10.86, 7.78], [6.26, 8.8, 8.07], [6.48, 6.64, 8.6], [4.26, 9.76, 8.78], [1.45, 8.93, 9.13], [0.74, 12.74, 9.77], [4.72, 12.02, 10.16], [6.02, 8.6, 10.36], [2.72, 12.96, 10.7], [2.53, 10.91, 10.85], [4.5, 9.97, 10.94], [1.21, 9.34, 11.12], [3.17, 8.42, 11.25], [6.21, 12.96, 11.4], [6.47, 10.76, 11.72], [0.97, 7.32, 11.9], [1.4, 13.1, 12.28], [4.28, 10.39, 12.96], [1.46, 9.6, 13.34], [5.99, 12.74, 13.53], [6.24, 10.52, 13.86], [6.04, 8.49, 14.02], [1.23, 7.58, 14.13], [4.73, 6.92, 14.28], [3.16, 12.58, 14.39], [2.96, 10.54, 14.55], [3.22, 8.33, 14.88], [0.97, 11.47, 15.07], [4.93, 10.68, 15.45], [1.03, 7.97, 16.13], [4.98, 7.18, 16.51], [2.74, 10.32, 16.7], [2.99, 8.1, 17.03], [6.04, 12.64, 17.18], [1.23, 11.73, 17.29], [4.73, 11.07, 17.45], [-0.09, 10.16, 17.56], [6.49, 8.13, 17.71], [3.22, 12.48, 18.04], [4.5, 9.05, 18.23], [1.68, 8.26, 18.61], [1.03, 12.12, 19.3], [4.98, 11.34, 19.7], [6.26, 7.9, 19.86], [2.98, 12.25, 20.22], [2.79, 10.2, 20.29], [4.75, 9.33, 20.46], [1.47, 8.66, 20.61], [3.44, 7.73, 20.74], [-0.24, 12.28, 20.91], [-0.04, 10.05, 21.21], [1.22, 6.63, 21.41], [1.7, 12.33, 21.78], [4.51, 9.76, 22.46], [1.78, 8.88, 22.8], [6.26, 12.07, 23.05], [6.52, 9.87, 23.37], [6.3, 7.8, 23.44], [1.54, 6.96, 23.58], [1.48, 12.81, 23.9], [3.57, 11.93, 24.01], [3.28, 9.82, 24.06], [3.56, 7.61, 24.35], [1.31, 10.69, 24.43], [5.28, 10.03, 25.0], [0.57, 9.18, 45.12], [5.37, 12.18, 45.2], [4.16, 3.76, 45.04], [4.31, 6.33, 44.49], [0.65, 12.95, 44.73], [6.44, 2.18, 44.45], [3.09, 8.53, 44.43], [1.94, 3.43, 44.0], [5.49, 3.48, 44.14], [1.86, 9.65, 44.25], [5.16, 10.11, 44.36], [6.42, 4.86, 44.14], [2.4, 11.19, 44.27], [4.39, 0.5, 44.01], [0.77, 7.03, 43.71], [1.37, 9.35, 42.7], [2.26, 1.28, 43.07], [4.95, 3.18, 42.61], [2.79, 5.59, 42.8], [5.47, 7.33, 42.65], [-0.16, 12.26, 42.43], [3.35, 8.32, 41.68], [0.07, 1.66, 41.69], [4.7, 10.44, 41.75], [1.16, 3.95, 41.47], [2.08, 11.71, 41.52], [2.15, 5.25, 41.32], [5.46, 11.84, 41.35], [5.59, 5.19, 41.25], [4.39, 13.09, 41.37], [1.35, 6.61, 40.93], [3.49, 2.15, 40.94], [-0.07, 8.82, 40.9], [3.22, 4.78, 40.17], [2.04, 9.76, 40.02], [6.13, 11.57, 39.87], [1.49, 0.84, 39.84], [5.58, 2.65, 39.69], [4.4, 7.63, 39.55], [4.16, 10.22, 38.79], [0.92, 3.67, 38.78], [6.22, 5.75, 38.76], [3.04, 12.51, 38.47], [2.09, 7.2, 38.42], [5.47, 7.17, 38.39], [2.22, 0.6, 38.4], [5.64, 0.57, 38.38], [6.54, 8.41, 38.33], [2.91, 2.04, 38.04], [4.3, 4.11, 38.03], [0.78, 10.68, 38.03], [1.17, 0.13, 37.24], [2.15, 5.1, 37.11], [4.76, 6.91, 36.95], [2.78, 9.32, 36.95], [5.39, 11.13, 36.79], [6.64, 2.97, 36.66], [3.25, 12.12, 35.87], [-0.0, 5.54, 35.87], [4.91, 1.05, 35.86], [1.01, 7.81, 35.57], [2.17, 2.53, 35.53], [2.07, 9.06, 35.5], [5.59, 2.5, 35.5], [5.45, 9.03, 35.48], [4.5, 3.72, 35.43], [1.32, 10.47, 35.14], [3.38, 6.01, 35.11], [-0.15, 12.56, 35.11], [3.14, 8.6, 34.35], [2.23, 0.44, 34.21], [6.32, 2.26, 34.06], [1.42, 4.66, 34.03], [5.5, 6.47, 33.87], [4.32, 11.45, 33.73], [4.36, 0.9, 32.97], [0.84, 7.48, 32.97], [6.14, 9.57, 32.95], [3.24, 3.19, 32.65], [2.01, 11.01, 32.61], [5.4, 10.99, 32.58], [2.14, 4.41, 32.58], [5.56, 4.38, 32.56], [6.46, 12.23, 32.51], [2.83, 5.85, 32.22], [4.22, 7.92, 32.21], [0.97, 1.37, 32.21], [1.09, 3.94, 31.42], [2.07, 8.92, 31.29], [4.68, 10.72, 31.13], [2.97, 0.0, 31.13], [5.58, 1.85, 31.0], [-0.11, 6.74, 30.69], [3.43, 2.78, 30.07], [-0.1, 9.36, 30.03], [4.79, 4.92, 30.04], [0.98, 11.6, 29.7], [2.2, 6.35, 29.7], [2.0, 12.88, 29.68], [5.5, 6.33, 29.62], [5.43, 12.81, 29.7], [4.47, 7.61, 29.66], [1.5, 1.17, 29.4], [3.25, 9.91, 29.31], [-0.02, 3.22, 29.33], [3.14, 12.49, 28.6], [2.11, 4.17, 28.38], [6.04, 6.06, 28.08], [1.27, 8.63, 28.11], [5.37, 10.34, 28.1], [4.55, 2.33, 27.93], [4.17, 4.62, 27.05], [0.63, 11.13, 26.95], [6.29, 0.37, 27.34], [3.02, 6.86, 27.17], [2.07, 1.73, 26.85], [5.52, 1.67, 26.78], [2.09, 8.15, 26.78], [5.3, 8.32, 26.76], [6.5, 2.97, 26.41], [2.94, 9.5, 26.34], [4.1, 11.89, 26.47], [0.97, 5.24, 26.55], [1.04, 7.65, 25.64], [1.81, 12.82, 25.86], [4.6, 1.22, 25.53]], "relaxed_positions_A": [[4.4, 2.14, 6.64], [1.41, 1.27, 7.08], [6.15, 4.51, 7.17], [6.16, 2.23, 7.53], [6.01, 0.11, 7.56], [4.51, 5.89, 7.8], [1.16, 5.18, 8.08], [3.12, 4.3, 7.78], [3.01, 2.24, 8.07], [3.23, 0.07, 8.6], [1.01, 3.2, 8.78], [4.98, 2.36, 9.13], [4.26, 6.18, 9.77], [1.47, 5.46, 10.16], [2.77, 2.03, 10.36], [6.24, 6.39, 10.7], [6.05, 4.34, 10.85], [1.25, 3.4, 10.94], [4.73, 2.78, 11.12], [6.7, 1.85, 11.25], [2.96, 6.4, 11.4], [3.22, 4.19, 11.72], [4.5, 0.75, 11.9], [4.93, 6.53, 12.28], [1.03, 3.82, 12.96], [4.98, 3.03, 13.34], [2.74, 6.17, 13.53], [2.99, 3.96, 13.86], [2.79, 1.92, 14.02], [4.75, 1.02, 14.13], [1.48, 0.35, 14.28], [-0.09, 6.01, 14.39], [6.49, 3.98, 14.55], [-0.03, 1.76, 14.88], [4.5, 4.9, 15.07], [1.68, 4.11, 15.45], [4.55, 1.4, 16.13], [1.73, 0.62, 16.51], [6.26, 3.75, 16.7], [6.51, 1.54, 17.03], [2.79, 6.07, 17.18], [4.75, 5.17, 17.29], [1.48, 4.5, 17.45], [3.44, 3.6, 17.56], [3.24, 1.56, 17.71], [-0.03, 5.91, 18.04], [1.25, 2.48, 18.23], [5.2, 1.7, 18.61], [4.55, 5.55, 19.3], [1.72, 4.78, 19.66], [3.0, 1.34, 19.87], [6.53, 5.69, 20.16], [6.31, 3.65, 20.3], [1.49, 2.75, 20.49], [4.98, 2.12, 20.61], [0.2, 1.2, 20.79], [3.21, 5.7, 20.84], [3.45, 3.5, 21.2], [4.79, 0.11, 21.41], [5.21, 5.76, 21.74], [1.24, 3.3, 22.5], [5.23, 2.48, 22.83], [2.98, 5.51, 22.98], [3.23, 3.31, 23.42], [3.03, 1.27, 23.37], [5.05, 0.43, 23.54], [4.98, 6.24, 23.63], [0.21, 5.44, 24.17], [-0.01, 3.24, 24.1], [0.22, 1.17, 24.24], [4.76, 4.35, 24.59], [2.03, 3.49, 25.06], [0.88, 8.71, 6.64], [4.66, 7.84, 7.08], [2.62, 11.07, 7.17], [2.64, 8.8, 7.53], [2.48, 6.68, 7.56], [0.99, 12.46, 7.8], [4.41, 11.75, 8.08], [6.37, 10.86, 7.78], [6.26, 8.8, 8.07], [6.48, 6.64, 8.6], [4.26, 9.76, 8.78], [1.45, 8.93, 9.13], [0.74, 12.74, 9.77], [4.72, 12.02, 10.16], [6.02, 8.6, 10.36], [2.72, 12.96, 10.7], [2.53, 10.91, 10.85], [4.5, 9.97, 10.94], [1.21, 9.34, 11.12], [3.17, 8.42, 11.25], [6.21, 12.96, 11.4], [6.47, 10.76, 11.72], [0.97, 7.32, 11.9], [1.4, 13.1, 12.28], [4.28, 10.39, 12.96], [1.46, 9.6, 13.34], [5.99, 12.74, 13.53], [6.24, 10.52, 13.86], [6.04, 8.49, 14.02], [1.23, 7.58, 14.13], [4.73, 6.92, 14.28], [3.16, 12.58, 14.39], [2.96, 10.54, 14.55], [3.22, 8.33, 14.88], [0.97, 11.47, 15.07], [4.93, 10.68, 15.45], [1.03, 7.97, 16.13], [4.98, 7.18, 16.51], [2.74, 10.32, 16.7], [2.99, 8.1, 17.03], [6.04, 12.64, 17.18], [1.23, 11.73, 17.29], [4.73, 11.07, 17.45], [-0.09, 10.16, 17.56], [6.49, 8.13, 17.71], [3.22, 12.48, 18.04], [4.5, 9.05, 18.23], [1.68, 8.26, 18.61], [1.03, 12.12, 19.3], [4.99, 11.34, 19.7], [6.26, 7.9, 19.86], [2.99, 12.26, 20.22], [2.79, 10.2, 20.29], [4.75, 9.33, 20.46], [1.48, 8.66, 20.61], [3.45, 7.73, 20.74], [-0.24, 12.28, 20.91], [-0.04, 10.05, 21.21], [1.23, 6.62, 21.41], [1.71, 12.32, 21.78], [4.51, 9.76, 22.46], [1.78, 8.88, 22.79], [6.26, 12.07, 23.06], [6.52, 9.87, 23.38], [6.3, 7.8, 23.43], [1.54, 6.97, 23.58], [1.48, 12.81, 23.9], [3.58, 11.93, 24.01], [3.28, 9.82, 24.06], [3.56, 7.62, 24.35], [1.31, 10.69, 24.43], [5.29, 10.02, 25.01], [0.57, 9.19, 45.12], [5.36, 12.19, 45.21], [4.16, 3.77, 45.04], [4.31, 6.34, 44.49], [0.65, 12.96, 44.73], [6.44, 2.19, 44.45], [3.09, 8.54, 44.43], [1.94, 3.43, 44.0], [5.49, 3.49, 44.14], [1.86, 9.66, 44.25], [5.16, 10.12, 44.36], [6.41, 4.87, 44.15], [2.39, 11.2, 44.27], [4.39, 0.51, 44.02], [0.77, 7.04, 43.72], [1.37, 9.36, 42.7], [2.26, 1.29, 43.07], [4.94, 3.19, 42.61], [2.79, 5.6, 42.81], [5.47, 7.34, 42.65], [-0.16, 12.27, 42.43], [3.35, 8.33, 41.68], [0.07, 1.67, 41.69], [4.7, 10.45, 41.75], [1.16, 3.96, 41.47], [2.08, 11.72, 41.52], [2.15, 5.25, 41.32], [5.46, 11.85, 41.36], [5.58, 5.2, 41.25], [4.39, 13.1, 41.38], [1.35, 6.62, 40.93], [3.49, 2.16, 40.94], [-0.07, 8.83, 40.9], [3.22, 4.79, 40.17], [2.04, 9.77, 40.03], [6.13, 11.58, 39.87], [1.49, 0.85, 39.85], [5.58, 2.66, 39.69], [4.4, 7.64, 39.55], [4.16, 10.23, 38.79], [0.92, 3.67, 38.79], [6.22, 5.76, 38.77], [3.04, 12.51, 38.47], [2.09, 7.21, 38.42], [5.47, 7.18, 38.4], [2.22, 0.61, 38.4], [5.64, 0.57, 38.38], [6.54, 8.42, 38.33], [2.91, 2.05, 38.04], [4.29, 4.12, 38.03], [0.77, 10.69, 38.03], [1.17, 0.14, 37.24], [2.14, 5.11, 37.11], [4.76, 6.92, 36.95], [2.78, 9.33, 36.95], [5.39, 11.14, 36.79], [6.64, 2.98, 36.66], [3.25, 12.13, 35.87], [-0.01, 5.55, 35.87], [4.91, 1.06, 35.86], [1.0, 7.82, 35.57], [2.17, 2.54, 35.53], [2.07, 9.06, 35.51], [5.59, 2.51, 35.5], [5.45, 9.04, 35.48], [4.5, 3.73, 35.43], [1.32, 10.48, 35.14], [3.38, 6.02, 35.12], [-0.16, 12.57, 35.12], [3.14, 8.6, 34.36], [2.23, 0.45, 34.21], [6.32, 2.26, 34.06], [1.41, 4.66, 34.03], [5.5, 6.48, 33.88], [4.32, 11.45, 33.73], [4.35, 0.91, 32.97], [0.84, 7.49, 32.97], [6.14, 9.58, 32.95], [3.23, 3.2, 32.65], [2.01, 11.02, 32.61], [5.39, 11.0, 32.58], [2.14, 4.42, 32.59], [5.56, 4.39, 32.56], [6.46, 12.24, 32.51], [2.83, 5.86, 32.22], [4.21, 7.93, 32.22], [0.97, 1.38, 32.22], [1.09, 3.95, 31.43], [2.07, 8.92, 31.3], [4.68, 10.73, 31.14], [2.97, 0.01, 31.14], [5.58, 1.85, 31.0], [-0.12, 6.74, 30.69], [3.42, 2.78, 30.08], [-0.1, 9.36, 30.04], [4.78, 4.92, 30.04], [0.98, 11.59, 29.71], [2.2, 6.36, 29.71], [1.99, 12.88, 29.69], [5.49, 6.33, 29.62], [5.42, 12.81, 29.7], [4.47, 7.62, 29.65], [1.48, 1.17, 29.4], [3.25, 9.9, 29.32], [-0.02, 3.22, 29.34], [3.13, 12.49, 28.6], [2.11, 4.16, 28.37], [6.04, 6.06, 28.08], [1.25, 8.63, 28.11], [5.37, 10.34, 28.11], [4.54, 2.31, 27.94], [4.17, 4.6, 27.05], [0.63, 11.12, 26.95], [6.29, 0.36, 27.34], [3.01, 6.86, 27.18], [2.07, 1.73, 26.86], [5.52, 1.67, 26.79], [2.08, 8.15, 26.79], [5.3, 8.31, 26.78], [6.49, 2.96, 26.42], [2.93, 9.49, 26.35], [4.1, 11.89, 26.48], [0.97, 5.25, 26.56], [1.03, 7.66, 25.64], [1.82, 12.82, 25.86], [4.59, 1.21, 25.53]], "largest_force_eV_per_A": 0.039}, "notes_on_the_results": {"warnings": ["Sr₃SiO₅'s bare levels, and so the dipole, are those of its partly filled plane, and may be far from a real surface's. So may the line-up, where the crystals hardly bond.", "Alone, the slab of Sr₃SiO₅ has rearranged, moving an atom of O by 1.4 Å. Its bare levels are that slab's, and the work is measured against it."]}, "run_times": ["structure search with the learned potential PET-MAD and D3 (270 atoms): 846 s on 16 vCPUs (AMD EPYC).", "r²SCAN+rVV10 potentials and edges of a bulk crystal in our DFT code, 2 runs (12 to 36 atoms): 6 to 10 s each on 16 vCPUs (AMD EPYC).", "HSE06 band edges of a bulk crystal in our DFT code (12 atoms): 7 s on 16 vCPUs (AMD EPYC).", "HSE06 band edges of a bulk crystal in our DFT code (36 atoms): 8 s on 60 vCPUs (AMD EPYC).", "r²SCAN+rVV10 relaxation of a slab in our DFT code, 5 runs (126 to 270 atoms): 243 to 1,102 s each on 16 vCPUs (Intel Xeon).", "r²SCAN+rVV10 single point of a slab in our DFT code, 5 runs (126 to 270 atoms): 127 to 479 s each on 16 vCPUs (Intel Xeon)."]}